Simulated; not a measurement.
{"material": "F-43m Li₂AgSb(110) on Pnma GeSe(100)", "family": "junctions of semiconductors and insulators", "design": {"substrate": "GeSe", "film": "Li2AgSb", "fit": 1}, "method": "One abrupt interface between two stoichiometric slabs in vacuum, at 0 K, with the film strained to the substrate. Each crystal was relaxed beforehand in r²SCAN+rVV10 in VASP. The learned potential PET-MAD ranked its faces and endings, and with D3 chose the arrangement, and but for a ferromagnet set the film's thinning and inner displacements and each slab's far face, which DFT holds as they are. r²SCAN+rVV10 in our DFT code (PAW, 480 eV, dipole correction) relaxed up to 6 Å on each side of the interface, and the same atoms of each slab alone, for up to three pairs of endings. The values are those of the pair with the highest work of separation less what its two cuts cost in the potential. Band edges are those of the unstrained bulk crystals in HSE06, plus any spin–orbit shift from r²SCAN in VASP, lined up by the atoms' potentials in each slab's middle, and followed to the interface along any field there.", "check_against_measurements": {"summary": "The valence offsets were compared with published measurements on 103 pairs, whatever face was measured, and the conduction offsets on 40, many of them derived from measured gaps. They were 0.91 and 0.93 eV off (root mean square). Half of the valence offsets were within 0.38 eV, but 19 missed by over 1 eV, and the worst by 3.9 eV. Sorted afterwards, those with a face that is said to be made neutral by a partly filled plane, or with a warning of a field, did no better than predicting no change, and those with a gap of over 6 eV were about 1.2 eV off. The work and the dipole are unchecked. About a fifth of the library was added after this comparison: most of its magnets, ordered alloys and semimetals, every crystal of over 24 atoms, and those with Pr, Nd or a noble gas.", "properties": {"valence offset": {"bar": "missed, with a mean error in a change of 0.92 eV, against a bar of 0.35 and 1.76 for predicting no change", "least_change_taken_as_resolved": "0.95 eV"}, "conduction offset": {"bar": "missed, with a mean error in a change of 0.70 eV, against a bar of 0.35 and 1.42 for predicting no change", "least_change_taken_as_resolved": "0.95 eV"}}}, "known_limit": "Our DFT code often warns that a k-mesh, which is shifted off Γ, lacks the crystal's symmetry. For 107 bulk crystals with that warning, the HSE06 gaps were within 0.1 eV of VASP's. Its effect on the slabs is untested.", "warnings": ["Nothing tests whether the two crystals would react, or whether this interface could be grown. Other faces, endings or oxygen contents can give very different values."], "caution": "Some of these results are doubtful; see the notes after them.", "substrate": {"formula": "GeSe", "space_group": "Pnma", "lattice_lengths_A": [10.904, 3.785, 4.571], "face": "(100)", "cells_in_the_ending": 1, "outer_planes_before_relaxing": "GeSe, GeSe at 2.6 Å", "hse06_gap_eV": 1.33, "spin_orbit_coupling_included": true, "bare_ionisation_energy_eV": 4.96, "bare_electron_affinity_eV": 3.63}, "film": {"formula": "Li2AgSb", "space_group": "F-43m", "lattice_lengths_A": [6.583, 6.583, 6.583], "face": "(110)", "cells_in_the_ending": 1, "outer_planes_before_relaxing": "Li₂AgSb, Li₂AgSb at 2.3 Å", "hse06_gap_eV": 0.67, "spin_orbit_coupling_included": true, "bare_ionisation_energy_eV": 3.85, "bare_electron_affinity_eV": 3.19}, "fit": "3 cells of Li₂AgSb(110) on 5 of GeSe(100), with [1-10] along [001], in 86.5 Å² and 220 atoms; the film is strained by −1.8% and −4.2% in the plane and +2.3% along its normal", "values": {"valence_offset_eV": 1.28, "conduction_offset_eV": 0.61, "work_of_separation_J_per_m2": 0.59, "shortest_distance_across_A": 2.53, "interface_dipole_eV": 0.17, "alignment": "staggered (type II), with the lower conduction edge in GeSe and the higher valence edge in Li₂AgSb"}, "standard_errors": {"valence_offset_eV": 0.2, "conduction_offset_eV": 0.2}, "definitions": {"valence_offset_eV": "The film's valence edge less the substrate's.", "conduction_offset_eV": "The film's conduction edge less the substrate's.", "work_of_separation_J_per_m2": "The energy to part the interface into two relaxed slabs, with the film still strained.", "shortest_distance_across_A": "The shortest distance between an atom of the substrate and one of the film.", "interface_dipole_eV": "How far joining raises the film's levels against the substrate's, from where a common vacuum level puts them.", "standard_errors": "Rough allowances for tied endings, a field in a slab or charge in r²SCAN's bands. They aren't statistical, and leave out the method's own error."}, "search": ["the learned potential PET-MAD, with D3's dispersion, relaxed 32 placings, and has a work of separation of 0.70 J/m² for this one", "GeSe ends, before relaxing and in one cell of its face, in GeSe, GeSe at 2.6 Å", "Li₂AgSb ends, before relaxing and in one cell of its face, in Li₂AgSb, Li₂AgSb at 2.3 Å"], "other_endings": [], "bonding": "shortest distance across 2.53 Å (Li–Se, the film's atom first); contacts within 1.17 times their covalent radii and 0.7 Å of both atoms' shortest: Li–Se 4.6 per nm² at 2.53–2.81 Å, Li–Ge 2.3 per nm² at 2.68–2.88 Å", "structure": {"cell_A": [[0.0, 4.571, 0.0], [-18.927, 0.0, 0.0], [0.0, 0.0, 64.0]], "symbols": "Ge Se Se Ge Ge Se Se Ge Ge Se Se Ge Ge Se Se Ge Ge Se Se Ge Ge Se Se Ge Ge Se Se Ge Ge Se Se Ge Ge Se Se Ge Ge Se Se Ge Ge Se Se Ge Ge Se Se Ge Ge Se Se Ge Ge Se Se Ge Ge Se Se Ge Ge Se Se Ge Ge Se Se Ge Ge Se Se Ge Ge Se Se Ge Ge Se Se Ge Ge Se Se Ge Ge Se Se Ge Ge Se Se Ge Ge Se Se Ge Ge Se Se Ge Li Li Ag Sb Li Li Ag Sb Li Li Ag Sb Li Li Ag Sb Li Li Ag Sb Li Li Ag Sb Li Li Ag Sb Li Li Ag Sb Li Li Ag Sb Li Li Ag Sb Li Li Ag Sb Li Li Ag Sb Li Li Ag Sb Li Li Ag Sb Li Li Ag Sb Li Li Ag Sb Li Li Ag Sb Li Li Ag Sb Li Li Ag Sb Li Li Ag Sb Li Li Ag Sb Li Li Ag Sb Li Li Ag Sb Li Li Ag Sb Li Li Ag Sb Li Li Ag Sb Li Li Ag Sb Li Li Ag Sb Li Li Ag Sb Li Li Ag Sb", "substrate_atoms": 100, "positions_from_the_learned_potential_A": [[-12.31, 2.82, 7.26], [-14.2, 4.54, 7.47], [-12.3, 2.26, 9.73], [-14.2, 0.55, 9.95], [-12.3, 4.04, 12.78], [-14.2, 2.34, 13.04], [-12.3, 0.05, 15.27], [-14.2, 1.75, 15.54], [-12.3, 2.82, 18.23], [-14.2, 4.52, 18.5], [-12.3, 2.23, 20.72], [-14.2, 0.53, 20.99], [-12.3, 4.04, 23.68], [-14.2, 2.34, 23.95], [-12.3, 0.05, 26.18], [-14.2, 1.75, 26.44], [-12.3, 2.87, 29.11], [-14.22, 4.54, 29.5], [-12.31, 2.18, 31.66], [-14.23, 0.49, 31.97], [-8.52, 2.82, 7.26], [-10.41, 4.54, 7.47], [-8.52, 2.26, 9.73], [-10.41, 0.55, 9.95], [-8.52, 4.04, 12.78], [-10.41, 2.34, 13.04], [-8.52, 0.05, 15.27], [-10.41, 1.75, 15.54], [-8.52, 2.82, 18.23], [-10.41, 4.52, 18.5], [-8.52, 2.23, 20.72], [-10.41, 0.53, 20.99], [-8.52, 4.04, 23.68], [-10.41, 2.34, 23.95], [-8.52, 0.05, 26.18], [-10.41, 1.75, 26.44], [-8.53, 2.78, 29.26], [-10.38, 4.52, 29.42], [-8.51, 2.19, 31.87], [-10.41, 0.48, 31.93], [-4.74, 2.82, 7.26], [-6.63, 4.54, 7.47], [-4.73, 2.26, 9.73], [-6.63, 0.55, 9.95], [-4.73, 4.04, 12.78], [-6.62, 2.34, 13.04], [-4.73, 0.05, 15.27], [-6.62, 1.75, 15.54], [-4.73, 2.82, 18.23], [-6.62, 4.52, 18.5], [-4.73, 2.23, 20.72], [-6.62, 0.53, 20.99], [-4.73, 4.04, 23.68], [-6.62, 2.34, 23.95], [-4.73, 0.05, 26.18], [-6.62, 1.75, 26.44], [-4.72, 2.85, 29.12], [-6.65, 4.51, 29.46], [-4.74, 2.17, 31.65], [-6.62, 0.48, 31.92], [-0.95, 2.82, 7.26], [-2.84, 4.54, 7.47], [-0.95, 2.26, 9.73], [-2.84, 0.55, 9.95], [-0.95, 4.04, 12.78], [-2.84, 2.34, 13.04], [-0.95, 0.05, 15.27], [-2.84, 1.75, 15.54], [-0.95, 2.82, 18.23], [-2.84, 4.52, 18.5], [-0.95, 2.23, 20.72], [-2.84, 0.53, 20.99], [-0.95, 4.04, 23.68], [-2.84, 2.34, 23.95], [-0.95, 0.05, 26.18], [-2.84, 1.75, 26.44], [-0.94, 2.83, 29.26], [-2.81, 4.53, 29.51], [-0.92, 2.21, 31.91], [-2.86, 0.45, 32.04], [-16.09, 2.82, 7.26], [-17.98, 4.54, 7.47], [-16.09, 2.26, 9.73], [-17.98, 0.55, 9.95], [-16.09, 4.04, 12.78], [-17.98, 2.34, 13.04], [-16.09, 0.05, 15.27], [-17.98, 1.75, 15.54], [-16.09, 2.82, 18.23], [-17.98, 4.52, 18.5], [-16.09, 2.23, 20.72], [-17.98, 0.53, 20.99], [-16.09, 4.04, 23.68], [-17.98, 2.34, 23.95], [-16.09, 0.05, 26.18], [-17.98, 1.75, 26.44], [-16.11, 2.85, 29.16], [-18.01, 4.56, 29.4], [-16.1, 2.24, 31.72], [-17.96, 0.52, 31.88], [-2.82, 0.92, 56.63], [-4.65, 3.2, 56.42], [-6.31, 0.92, 56.32], [-1.44, 3.2, 56.74], [-6.23, 3.2, 54.25], [-1.47, 0.91, 54.11], [-2.87, 3.2, 54.25], [-4.52, 0.91, 54.23], [-2.97, 0.92, 51.84], [-4.54, 3.2, 51.84], [-6.1, 0.92, 51.84], [-1.4, 3.2, 51.84], [-18.74, 3.2, 49.46], [-1.39, 0.92, 49.46], [-2.94, 3.2, 49.46], [-4.55, 0.91, 49.46], [-2.97, 0.92, 47.08], [-4.54, 3.2, 47.08], [-6.1, 0.92, 47.08], [-1.4, 3.2, 47.08], [-6.12, 3.2, 44.7], [-1.39, 0.92, 44.7], [-2.94, 3.2, 44.7], [-4.55, 0.91, 44.7], [-2.97, 0.92, 42.32], [-4.54, 3.2, 42.32], [-6.1, 0.92, 42.32], [-1.4, 3.2, 42.32], [-6.12, 3.2, 39.94], [-1.39, 0.92, 39.94], [-2.94, 3.2, 39.94], [-4.55, 0.91, 39.94], [-3.04, 0.93, 37.53], [-4.73, 3.22, 37.45], [-6.08, 0.93, 37.63], [-1.38, 3.22, 37.55], [-5.47, 3.3, 33.81], [-1.26, 1.03, 35.29], [-3.13, 3.28, 35.41], [-4.64, 0.99, 35.2], [-15.44, 0.92, 56.63], [-17.27, 3.2, 56.42], [-18.93, 0.92, 56.32], [-14.06, 3.2, 56.74], [-18.85, 3.2, 54.25], [-14.09, 0.91, 54.11], [-15.49, 3.2, 54.25], [-17.14, 0.91, 54.23], [-15.59, 0.92, 51.84], [-17.16, 3.2, 51.84], [-18.72, 0.92, 51.84], [-14.02, 3.2, 51.84], [-12.43, 3.2, 49.46], [-14.0, 0.92, 49.46], [-15.56, 3.2, 49.46], [-17.17, 0.91, 49.46], [-15.59, 0.92, 47.08], [-17.16, 3.2, 47.08], [-18.72, 0.92, 47.08], [-14.02, 3.2, 47.08], [-18.74, 3.2, 44.7], [-14.0, 0.92, 44.7], [-15.56, 3.2, 44.7], [-17.17, 0.91, 44.7], [-15.59, 0.92, 42.32], [-17.16, 3.2, 42.32], [-18.72, 0.92, 42.32], [-14.02, 3.2, 42.32], [-18.74, 3.2, 39.94], [-14.0, 0.92, 39.94], [-15.56, 3.2, 39.94], [-17.17, 0.91, 39.94], [-15.66, 0.93, 37.56], [-17.4, 3.22, 37.37], [-18.72, 0.93, 37.62], [-13.99, 3.21, 37.56], [-17.86, 3.13, 33.61], [-13.88, 0.88, 35.34], [-15.72, 3.17, 35.43], [-17.23, 0.88, 35.19], [-9.13, 0.92, 56.63], [-10.96, 3.2, 56.42], [-12.62, 0.92, 56.32], [-7.75, 3.2, 56.74], [-12.54, 3.2, 54.25], [-7.78, 0.91, 54.11], [-9.18, 3.2, 54.25], [-10.83, 0.91, 54.23], [-9.28, 0.92, 51.84], [-10.85, 3.2, 51.84], [-12.41, 0.92, 51.84], [-7.71, 3.2, 51.84], [-6.12, 3.2, 49.46], [-7.69, 0.92, 49.46], [-9.25, 3.2, 49.46], [-10.86, 0.91, 49.46], [-9.28, 0.92, 47.08], [-10.85, 3.2, 47.08], [-12.41, 0.92, 47.08], [-7.71, 3.2, 47.08], [-12.43, 3.2, 44.7], [-7.69, 0.92, 44.7], [-9.25, 3.2, 44.7], [-10.86, 0.91, 44.7], [-9.28, 0.92, 42.32], [-10.85, 3.2, 42.32], [-12.41, 0.92, 42.32], [-7.71, 3.2, 42.32], [-12.43, 3.2, 39.94], [-7.69, 0.92, 39.94], [-9.25, 3.2, 39.94], [-10.86, 0.91, 39.94], [-9.34, 0.93, 37.56], [-11.05, 3.22, 37.42], [-12.4, 0.93, 37.64], [-7.67, 3.22, 37.57], [-11.54, 3.27, 33.76], [-7.6, 0.98, 35.34], [-9.38, 3.25, 35.44], [-10.91, 0.96, 35.21]], "relaxed_positions_A": [[-12.31, 2.82, 7.26], [-14.2, 4.54, 7.47], [-12.3, 2.26, 9.73], [-14.2, 0.55, 9.95], [-12.3, 4.04, 12.78], [-14.2, 2.34, 13.04], [-12.3, 0.05, 15.27], [-14.2, 1.75, 15.54], [-12.3, 2.82, 18.23], [-14.2, 4.52, 18.5], [-12.3, 2.23, 20.72], [-14.2, 0.53, 20.99], [-12.3, 4.04, 23.68], [-14.2, 2.34, 23.95], [-12.3, 0.05, 26.18], [-14.2, 1.75, 26.44], [-12.3, 2.9, 29.11], [-14.22, 4.56, 29.49], [-12.32, 2.22, 31.64], [-14.22, 0.53, 31.99], [-8.52, 2.82, 7.26], [-10.41, 4.54, 7.47], [-8.52, 2.26, 9.73], [-10.41, 0.55, 9.95], [-8.52, 4.04, 12.78], [-10.41, 2.34, 13.04], [-8.52, 0.05, 15.27], [-10.41, 1.75, 15.54], [-8.52, 2.82, 18.23], [-10.41, 4.52, 18.5], [-8.52, 2.23, 20.72], [-10.41, 0.53, 20.99], [-8.52, 4.04, 23.68], [-10.41, 2.34, 23.95], [-8.52, 0.05, 26.18], [-10.41, 1.75, 26.44], [-8.54, 2.8, 29.25], [-10.38, 4.54, 29.39], [-8.52, 2.24, 31.84], [-10.42, 0.51, 31.97], [-4.74, 2.82, 7.26], [-6.63, 4.54, 7.47], [-4.73, 2.26, 9.73], [-6.63, 0.55, 9.95], [-4.73, 4.04, 12.78], [-6.62, 2.34, 13.04], [-4.73, 0.05, 15.27], [-6.62, 1.75, 15.54], [-4.73, 2.82, 18.23], [-6.62, 4.52, 18.5], [-4.73, 2.23, 20.72], [-6.62, 0.53, 20.99], [-4.73, 4.04, 23.68], [-6.62, 2.34, 23.95], [-4.73, 0.05, 26.18], [-6.62, 1.75, 26.44], [-4.72, 2.86, 29.12], [-6.65, 4.52, 29.43], [-4.73, 2.19, 31.64], [-6.63, 0.52, 31.92], [-0.95, 2.82, 7.26], [-2.84, 4.54, 7.47], [-0.95, 2.26, 9.73], [-2.84, 0.55, 9.95], [-0.95, 4.04, 12.78], [-2.84, 2.34, 13.04], [-0.95, 0.05, 15.27], [-2.84, 1.75, 15.54], [-0.95, 2.82, 18.23], [-2.84, 4.52, 18.5], [-0.95, 2.23, 20.72], [-2.84, 0.53, 20.99], [-0.95, 4.04, 23.68], [-2.84, 2.34, 23.95], [-0.95, 0.05, 26.18], [-2.84, 1.75, 26.44], [-0.96, 2.84, 29.26], [-2.83, 4.54, 29.49], [-0.93, 2.25, 31.87], [-2.85, 0.49, 32.06], [-16.09, 2.82, 7.26], [-17.98, 4.54, 7.47], [-16.09, 2.26, 9.73], [-17.98, 0.55, 9.95], [-16.09, 4.04, 12.78], [-17.98, 2.34, 13.04], [-16.09, 0.05, 15.27], [-17.98, 1.75, 15.54], [-16.09, 2.82, 18.23], [-17.98, 4.52, 18.5], [-16.09, 2.23, 20.72], [-17.98, 0.53, 20.99], [-16.09, 4.04, 23.68], [-17.98, 2.34, 23.95], [-16.09, 0.05, 26.18], [-17.98, 1.75, 26.44], [-16.1, 2.86, 29.15], [-18.01, 4.56, 29.35], [-16.1, 2.27, 31.7], [-17.96, 0.54, 31.87], [-2.8, 0.92, 56.62], [-4.64, 3.21, 56.4], [-6.29, 0.92, 56.31], [-1.42, 3.21, 56.73], [-6.22, 3.21, 54.23], [-1.45, 0.92, 54.1], [-2.86, 3.21, 54.24], [-4.5, 0.92, 54.22], [-2.95, 0.92, 51.83], [-4.52, 3.21, 51.83], [-6.08, 0.92, 51.83], [-1.38, 3.21, 51.83], [-18.72, 3.21, 49.45], [-1.37, 0.92, 49.45], [-2.93, 3.21, 49.45], [-4.54, 0.92, 49.45], [-2.95, 0.92, 47.07], [-4.52, 3.21, 47.07], [-6.08, 0.92, 47.07], [-1.38, 3.21, 47.07], [-6.1, 3.21, 44.69], [-1.37, 0.92, 44.69], [-2.93, 3.21, 44.69], [-4.54, 0.92, 44.69], [-2.95, 0.92, 42.31], [-4.52, 3.21, 42.31], [-6.08, 0.92, 42.31], [-1.38, 3.21, 42.31], [-6.1, 3.21, 39.93], [-1.37, 0.92, 39.93], [-2.93, 3.21, 39.93], [-4.54, 0.92, 39.93], [-3.02, 0.93, 37.55], [-4.72, 3.21, 37.4], [-6.08, 0.93, 37.65], [-1.37, 3.22, 37.51], [-5.49, 3.29, 33.85], [-1.25, 0.99, 35.32], [-3.09, 3.28, 35.36], [-4.62, 0.99, 35.17], [-15.42, 0.92, 56.62], [-17.25, 3.21, 56.4], [-18.91, 0.92, 56.31], [-14.04, 3.21, 56.73], [-18.83, 3.21, 54.23], [-14.07, 0.92, 54.1], [-15.47, 3.21, 54.24], [-17.12, 0.92, 54.22], [-15.57, 0.92, 51.83], [-17.14, 3.21, 51.83], [-18.7, 0.92, 51.83], [-14.0, 3.21, 51.83], [-12.41, 3.21, 49.45], [-13.98, 0.92, 49.45], [-15.54, 3.21, 49.45], [-17.15, 0.92, 49.45], [-15.57, 0.92, 47.07], [-17.14, 3.21, 47.07], [-18.7, 0.92, 47.07], [-14.0, 3.21, 47.07], [-18.72, 3.21, 44.69], [-13.98, 0.92, 44.69], [-15.54, 3.21, 44.69], [-17.15, 0.92, 44.69], [-15.57, 0.92, 42.31], [-17.14, 3.21, 42.31], [-18.7, 0.92, 42.31], [-14.0, 3.21, 42.31], [-18.72, 3.21, 39.93], [-13.98, 0.92, 39.93], [-15.54, 3.21, 39.93], [-17.15, 0.92, 39.93], [-15.65, 0.92, 37.56], [-17.38, 3.21, 37.33], [-18.71, 0.93, 37.64], [-13.98, 3.21, 37.51], [-17.9, 3.13, 33.68], [-13.89, 0.87, 35.35], [-15.67, 3.16, 35.36], [-17.21, 0.87, 35.16], [-9.11, 0.92, 56.62], [-10.95, 3.21, 56.4], [-12.6, 0.92, 56.31], [-7.73, 3.21, 56.73], [-12.52, 3.21, 54.23], [-7.76, 0.92, 54.1], [-9.16, 3.21, 54.24], [-10.81, 0.92, 54.22], [-9.26, 0.92, 51.83], [-10.83, 3.21, 51.83], [-12.39, 0.92, 51.83], [-7.69, 3.21, 51.83], [-6.1, 3.21, 49.45], [-7.68, 0.92, 49.45], [-9.24, 3.21, 49.45], [-10.84, 0.92, 49.45], [-9.26, 0.92, 47.07], [-10.83, 3.21, 47.07], [-12.39, 0.92, 47.07], [-7.69, 3.21, 47.07], [-12.41, 3.21, 44.69], [-7.68, 0.92, 44.69], [-9.24, 3.21, 44.69], [-10.84, 0.92, 44.69], [-9.26, 0.92, 42.31], [-10.83, 3.21, 42.31], [-12.39, 0.92, 42.31], [-7.69, 3.21, 42.31], [-12.41, 3.21, 39.93], [-7.68, 0.92, 39.93], [-9.24, 3.21, 39.93], [-10.84, 0.92, 39.93], [-9.33, 0.93, 37.56], [-11.04, 3.21, 37.38], [-12.4, 0.92, 37.65], [-7.66, 3.21, 37.52], [-11.72, 3.23, 33.87], [-7.58, 0.94, 35.35], [-9.36, 3.21, 35.37], [-10.9, 0.92, 35.18]], "largest_force_eV_per_A": 0.022}, "notes_on_the_results": {"warnings": ["In r²SCAN's narrower gaps the two crystals' bands overlap, so charge that passes between them may make the offsets too small.", "The interface has rearranged, moving an atom of Li in Li₂AgSb by 1.7 Å. The work includes that, and another search could end elsewhere."]}, "run_times": ["structure search with the learned potential PET-MAD and D3 (220 atoms): 442 s on 16 vCPUs (AMD EPYC).", "r²SCAN+rVV10 potentials and edges of a bulk crystal in our DFT code, 2 runs (4 to 8 atoms): 6 to 7 s each on 16 vCPUs (AMD EPYC).", "HSE06 band edges of a bulk crystal in our DFT code, 2 runs (4 to 8 atoms): 9 to 10 s each on 16 vCPUs (AMD EPYC).", "r²SCAN+rVV10 relaxation of a slab in our DFT code, 3 runs (100 to 220 atoms): 408 to 1,286 s each on 16 vCPUs (AMD EPYC, Intel Xeon).", "r²SCAN+rVV10 single point of a slab in our DFT code (220 atoms): 306 s on 60 vCPUs (AMD EPYC).", "r²SCAN+rVV10 single point of a slab in our DFT code, 2 runs (100 to 120 atoms): 106 to 153 s each on 16 vCPUs (AMD EPYC)."]}